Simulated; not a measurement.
{"material": "Pna2₁ CdP₂(100) on I4₁/a CaZnF₄(001)", "family": "junctions of semiconductors and insulators", "design": {"substrate": "CaZnF4", "film": "CdP2", "fit": 1}, "method": "One abrupt interface between two stoichiometric slabs in vacuum, at 0 K, with the film strained to the substrate. Indices are on the axes of each space group's standard setting. Each crystal was relaxed beforehand in r²SCAN+rVV10 in VASP. The learned potential PET-MAD ranked its faces and endings, and with D3 chose the arrangement, and but for magnetic metals and some other magnets set the film's thinning and inner displacements and each slab's far face, which DFT holds as they are. r²SCAN+rVV10 in our DFT code (PAW, 480 eV, dipole correction) relaxed up to 6 Å on each side of the interface, and the same atoms of each slab alone, for up to three pairs of endings. The values are those of the pair with the highest work of separation less the cost of its two cuts, which is the potential's less what the bare slabs gain in DFT. Band edges are those of the unstrained bulk crystals in HSE06, plus any spin–orbit shift from r²SCAN in VASP, lined up by the atoms' potentials in each slab's middle, and followed to the interface along any field there.", "check_against_measurements": {"summary": "The valence offsets were compared with published measurements on 103 pairs, whatever face was measured, and the conduction offsets on 40, many of them derived from measured gaps. They were 0.91 and 0.93 eV off (root mean square). Half of the valence offsets were within 0.38 eV, but 19 missed by over 1 eV, and the worst by 3.9 eV. Sorted afterwards, those with a face that is said to be made neutral by a partly filled plane, or with a warning of a field, did no better than predicting no change, and those with a gap of over 6 eV were about 1.2 eV off. The work and the dipole are unchecked. About a fifth of the library was added after this comparison: most of its magnets, ordered alloys and semimetals, every crystal of over 24 atoms, and those with Pr, Nd or a noble gas.", "properties": {"valence offset": {"bar": "missed, with a mean error in a change of 0.92 eV, against a bar of 0.35 and 1.76 for predicting no change", "least_change_taken_as_resolved": "0.95 eV"}, "conduction offset": {"bar": "missed, with a mean error in a change of 0.70 eV, against a bar of 0.35 and 1.42 for predicting no change", "least_change_taken_as_resolved": "0.95 eV"}}}, "known_limit": "Our DFT code often warns that a k-mesh, which is shifted off Γ, lacks the crystal's symmetry. For 107 bulk crystals with that warning, the HSE06 gaps were within 0.1 eV of VASP's. Its effect on the slabs is untested.", "warnings": ["Nothing tests how far the two crystals would react in time, or whether this interface could be grown. Other faces, endings or oxygen contents can give very different values."], "substrate": {"formula": "CaZnF4", "space_group": "I4_1/a", "lattice_lengths_A": [5.239, 5.239, 10.921], "face": "(001)", "cells_in_the_ending": 1, "outer_planes_before_relaxing": "F₂, CaZn at 1.0 Å, F₂ at 2.0 Å, F₂ at 2.7 Å", "on_the_relaxed_bare_face": "each element's outermost atom lies at a depth of 0.0 Å for F, 0.8 Å for Zn and 1.0 Å for Ca", "hse06_gap_eV": 7.82, "r2scan_rvv10_gap_without_spin_orbit_coupling_eV": 6.02, "spin_orbit_coupling_included": true, "bare_ionisation_energy_eV": 10.4, "bare_electron_affinity_eV": 2.58}, "film": {"formula": "CdP2", "space_group": "Pna2_1", "lattice_lengths_A": [9.919, 5.402, 5.17], "face": "(100)", "cells_in_the_ending": 1, "outer_planes_before_relaxing": "Cd, P at 0.3 Å, P₂ at 1.5 Å, P at 2.7 Å", "on_the_relaxed_bare_face": "each element's outermost atom lies at a depth of 0.0 Å for P and 0.2 Å for Cd", "note": "The lattice lengths are the unstrained crystal's, and the bare levels the strained film's.", "hse06_gap_eV": 2.12, "r2scan_rvv10_gap_without_spin_orbit_coupling_eV": 1.6, "spin_orbit_coupling_included": true, "bare_ionisation_energy_eV": 5.0, "bare_electron_affinity_eV": 2.89}, "fit": "1 cell of CdP₂(100) on 1 of CaZnF₄(001), with [010] along [100], in 27.5 Å² and 66 atoms; the film is strained by +1.3% and −3.0% in the plane and +1.0% along its normal", "values": {"valence_offset_eV": 5.94, "conduction_offset_eV": 0.23, "work_of_separation_J_per_m2": 0.53, "shortest_distance_across_A": 2.5, "interface_dipole_eV": 0.54, "alignment": "staggered (type II), with the lower conduction edge in CaZnF₄ and the higher valence edge in CdP₂"}, "standard_errors": {}, "definitions": {"valence_offset_eV": "The film's valence edge less the substrate's.", "conduction_offset_eV": "The film's conduction edge less the substrate's.", "work_of_separation_J_per_m2": "The energy to part the interface into two relaxed slabs, with the film still strained.", "shortest_distance_across_A": "The shortest distance between an atom of the substrate and one of the film.", "interface_dipole_eV": "How far joining raises the film's levels against the substrate's, from where a common vacuum level puts them."}, "search": ["the learned potential PET-MAD, with D3's dispersion, relaxed 32 placings, and has a work of separation of 0.78 J/m² for this one", "CaZnF₄ ends, before relaxing and in one cell of its face, in F₂, CaZn at 1.0 Å, F₂ at 2.0 Å, F₂ at 2.7 Å", "CdP₂ ends, before relaxing and in one cell of its face, in Cd, P at 0.3 Å, P₂ at 1.5 Å, P at 2.7 Å"], "other_endings": [], "bonding": "shortest distance across 2.50 Å (Cd–F, the film's atom first); contacts within 1.17 times their covalent radii and 0.7 Å of both atoms' shortest: P–Ca 3.6 per nm² at 2.96 Å", "structure": {"cell_A": [[5.239, 0.0, 0.0], [0.0, 5.239, 0.0], [0.0, 0.0, 51.2]], "symbols": "F F Ca Zn F F F F Ca Zn F F F F Ca Zn F F F F Ca Zn F F F F Ca Zn F F F F Ca Zn F F F F Ca Zn F F Cd P P P P Cd Cd P P P P Cd Cd P P P P Cd Cd P P P P Cd", "substrate_atoms": 42, "positions_from_the_learned_potential_A": [[4.13, 3.94, 6.6], [1.11, 1.3, 6.6], [2.62, 2.62, 7.61], [5.24, 0.0, 7.41], [3.88, 0.94, 8.45], [1.35, 4.3, 8.45], [1.39, 1.71, 9.36], [3.85, 3.54, 9.36], [2.62, 0.0, 10.27], [5.24, 2.62, 10.32], [0.95, 4.0, 11.27], [4.29, 1.24, 11.27], [1.66, 1.27, 12.04], [3.57, 3.97, 12.04], [0.0, 0.0, 13.04], [2.62, 2.62, 13.04], [1.27, 3.57, 14.03], [3.97, 1.66, 14.03], [3.97, 4.28, 14.77], [1.27, 0.95, 14.77], [0.0, 2.62, 15.77], [2.62, 0.0, 15.77], [3.57, 1.35, 16.76], [1.66, 3.89, 16.76], [4.28, 3.89, 17.5], [0.95, 1.35, 17.5], [2.62, 2.62, 18.5], [0.0, 0.0, 18.5], [3.89, 0.95, 19.5], [1.35, 4.28, 19.5], [1.37, 1.65, 20.28], [3.88, 3.6, 20.26], [2.64, 0.01, 21.21], [0.03, 2.66, 21.17], [1.19, 3.75, 22.29], [4.12, 1.51, 22.26], [1.56, 1.11, 23.04], [3.77, 4.14, 23.0], [0.05, 5.21, 24.18], [2.7, 2.6, 23.52], [1.62, 3.55, 24.9], [3.81, 1.68, 24.88], [0.22, 0.29, 44.35], [2.04, 2.04, 44.6], [3.32, 0.93, 43.25], [1.0, 3.42, 43.2], [2.48, 4.51, 42.05], [4.28, 2.71, 41.66], [1.68, 0.09, 39.8], [5.11, 1.9, 39.43], [3.6, 0.89, 38.27], [0.78, 3.5, 38.22], [4.52, 4.54, 37.06], [2.71, 2.71, 36.69], [0.09, 0.09, 34.79], [1.9, 1.91, 34.42], [3.4, 0.88, 33.26], [0.98, 3.5, 33.21], [2.49, 4.51, 32.05], [4.3, 2.7, 31.67], [1.66, 0.08, 29.8], [5.1, 1.89, 29.44], [3.59, 0.85, 28.28], [0.76, 3.5, 28.24], [4.61, 4.61, 27.02], [2.79, 2.8, 26.81]], "relaxed_positions_A": [[4.13, 3.94, 6.6], [1.11, 1.3, 6.6], [2.62, 2.62, 7.61], [5.24, 0.0, 7.41], [3.88, 0.94, 8.45], [1.35, 4.3, 8.45], [1.39, 1.71, 9.36], [3.85, 3.54, 9.36], [2.62, 0.0, 10.27], [5.24, 2.62, 10.32], [0.95, 4.0, 11.27], [4.29, 1.24, 11.27], [1.66, 1.27, 12.04], [3.57, 3.97, 12.04], [0.0, 0.0, 13.04], [2.62, 2.62, 13.04], [1.27, 3.57, 14.03], [3.97, 1.66, 14.03], [3.97, 4.28, 14.77], [1.27, 0.95, 14.77], [0.0, 2.62, 15.77], [2.62, 0.0, 15.77], [3.57, 1.35, 16.76], [1.66, 3.89, 16.76], [4.28, 3.89, 17.5], [0.95, 1.35, 17.5], [2.62, 2.62, 18.5], [0.0, 0.0, 18.5], [3.89, 0.95, 19.5], [1.35, 4.28, 19.5], [1.35, 1.65, 20.23], [3.9, 3.6, 20.22], [2.63, 0.0, 21.23], [0.02, 2.65, 21.21], [1.12, 3.84, 22.24], [4.11, 1.46, 22.2], [1.55, 1.16, 23.0], [3.76, 4.1, 22.95], [0.09, 5.16, 24.18], [2.75, 2.56, 23.62], [1.61, 3.54, 24.84], [3.9, 1.6, 24.82], [0.16, 0.3, 44.4], [1.99, 2.05, 44.65], [3.27, 0.94, 43.3], [0.95, 3.43, 43.25], [2.43, 4.52, 42.1], [4.23, 2.72, 41.71], [1.63, 0.1, 39.85], [5.06, 1.91, 39.48], [3.54, 0.9, 38.32], [0.72, 3.51, 38.27], [4.47, 4.55, 37.11], [2.66, 2.72, 36.74], [0.04, 0.1, 34.84], [1.85, 1.92, 34.47], [3.34, 0.89, 33.31], [0.92, 3.51, 33.26], [2.43, 4.52, 32.1], [4.24, 2.71, 31.72], [1.62, 0.09, 29.84], [5.05, 1.89, 29.47], [3.57, 0.82, 28.29], [0.72, 3.5, 28.27], [4.62, 4.62, 27.0], [2.78, 2.84, 26.94]], "largest_force_eV_per_A": 0.029}, "run_times": ["structure search with the learned potential PET-MAD and D3 (66 atoms): 291 s on 16 vCPUs (AMD EPYC).", "r²SCAN+rVV10 potentials and edges of a bulk crystal in our DFT code, 2 runs (12 atoms): 7 to 9 s each on 16 vCPUs (AMD EPYC).", "HSE06 band edges of a bulk crystal in our DFT code, 2 runs (12 atoms): 11 to 13 s each on 16 vCPUs (AMD EPYC).", "r²SCAN+rVV10 relaxation of a slab in our DFT code, 3 runs (24 to 66 atoms): 58 to 621 s each on 16 vCPUs (Intel Xeon).", "r²SCAN+rVV10 single point of a slab in our DFT code, 3 runs (24 to 66 atoms): 15 to 91 s each on 16 vCPUs (Intel Xeon)."]}